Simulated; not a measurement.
{"series": "Reactions with H2 in the gas: hydrogenolysis, by its H–H, at a precursor's C2H5", "what_changes": "the precursor, which may be a fragment of one or the product of its earlier exchanges, and may never have been made", "about": "These values are gathered from the members' own records, and the series may have further members that aren't given here. A pair of members is compared in the methods that have both. The methods disagree on it if two put it in opposite orders, each by more than any stated margin, and it's otherwise too close to tell if one is within that margin. Signs are counted likewise. A percentage is null where the mean size is within the margin. Agreement between methods doesn't show that they're right.", "quantities": [{"quantity": "the reaction's enthalpy at 298 K, in kJ/mol", "methods_and_checks": ["Single points in def2-TZVPD in PySCF, on ωB97X-D3(BJ) structures (or in a few cases ωB97X-V's) that the learned potential OrbMol-v2 proposed, with harmonic thermal terms. Each is one reaction of free molecules in the gas, which was listed by rule, and the pair may react faster in another way. Against measurements on small molecules, ωB97M-V missed three of our five marks. Its reaction enthalpies are off by 7 kJ/mol on average (8%) in 27 cases with no transition metal, which passed, and by 20 (24%) in 14 with one, which missed. Its 16 rates of abstraction are off threefold on average, which passed. Its 12 other rates are off twentyfold, and their changes between like cases by 106%, which missed. The worst are its only two of transition metals: Ti(NMe2)4 with NH3 is ten million times too slow, for no known reason, and Fe(CO)4 with H2, which changes spin, 20,000 times too fast. Its 20 activation energies are off by 7 kJ/mol (42%), which missed. In that order CCSD(T), which lacks that Ti case, is off by 6%, 16%, elevenfold, eightfold and 21%. Four more cases have no calculated rate. Nearly all the rates are of silanes and germanes, and none is of Mo, W, Ru, Rh or Ir, nor of an exchange between centres, a silylation, an addition to an oxo or a transfer of O."], "members": [{"member": "AlH(C2H5)2 + H2 → AlH2(C2H5) + C2H6", "ωB97M-V": -21.7, "PW6B95-D3(BJ)": -23.5, "PBE0-D3(BJ)": -22.3, "r²SCAN-D4": -18.7}, {"member": "AlH2(C2H5) + H2 → AlH3 + C2H6", "ωB97M-V": -21.9, "PW6B95-D3(BJ)": -23.2, "PBE0-D3(BJ)": -22.0, "r²SCAN-D4": -18.5}, {"member": "GaH(C2H5)2 + H2 → GaH2(C2H5) + C2H6", "ωB97M-V": -31.1, "PW6B95-D3(BJ)": -32.5, "PBE0-D3(BJ)": -31.5, "r²SCAN-D4": -28.4}, {"member": "GaH2(C2H5) + H2 → GaH3 + C2H6", "ωB97M-V": -30.6, "PW6B95-D3(BJ)": -31.2, "PBE0-D3(BJ)": -30.4, "r²SCAN-D4": -27.4}, {"member": "ZnH(C2H5) + H2 → ZnH2 + C2H6", "ωB97M-V": -41.7, "PW6B95-D3(BJ)": -40.5, "PBE0-D3(BJ)": -40.2, "r²SCAN-D4": -37.0}], "agreement": {"margin": 4.0, "all methods": {"on_each_member's_sign": {"agree": 5, "disagree": 0}, "on_each_pair's_order": {"agree": 8, "disagree": 0, "too_close_to_tell": 2}}, "PW6B95-D3(BJ) against ωB97M-V": {"on_each_member's_sign": {"agree": 5, "disagree": 0}, "on_each_pair's_order": {"agree": 8, "disagree": 0, "too_close_to_tell": 2}, "mean_difference": -0.78, "mean_absolute_difference_as_percent_of_the_mean_size": 4.3, "mean_absolute_difference_in_changes_between_members_as_percent_of_their_mean_size": 13.8}, "PBE0-D3(BJ) against ωB97M-V": {"on_each_member's_sign": {"agree": 5, "disagree": 0}, "on_each_pair's_order": {"agree": 8, "disagree": 0, "too_close_to_tell": 2}, "mean_difference": 0.12, "mean_absolute_difference_as_percent_of_the_mean_size": 1.9, "mean_absolute_difference_in_changes_between_members_as_percent_of_their_mean_size": 9.8}, "r²SCAN-D4 against ωB97M-V": {"on_each_member's_sign": {"agree": 5, "disagree": 0}, "on_each_pair's_order": {"agree": 8, "disagree": 0, "too_close_to_tell": 2}, "mean_difference": 3.4, "mean_absolute_difference_as_percent_of_the_mean_size": 11.6, "mean_absolute_difference_in_changes_between_members_as_percent_of_their_mean_size": 8.9}}}, {"quantity": "the enthalpy of the fastest path's highest saddle over the free reactants at 298 K, in kJ/mol", "methods_and_checks": ["Single points in def2-TZVPD in PySCF, on ωB97X-D3(BJ) structures (or in a few cases ωB97X-V's) that the learned potential OrbMol-v2 proposed, with harmonic thermal terms. Each is one reaction of free molecules in the gas, which was listed by rule, and the pair may react faster in another way. Against measurements on small molecules, ωB97M-V missed three of our five marks. Its reaction enthalpies are off by 7 kJ/mol on average (8%) in 27 cases with no transition metal, which passed, and by 20 (24%) in 14 with one, which missed. Its 16 rates of abstraction are off threefold on average, which passed. Its 12 other rates are off twentyfold, and their changes between like cases by 106%, which missed. The worst are its only two of transition metals: Ti(NMe2)4 with NH3 is ten million times too slow, for no known reason, and Fe(CO)4 with H2, which changes spin, 20,000 times too fast. Its 20 activation energies are off by 7 kJ/mol (42%), which missed. In that order CCSD(T), which lacks that Ti case, is off by 6%, 16%, elevenfold, eightfold and 21%. Four more cases have no calculated rate. Nearly all the rates are of silanes and germanes, and none is of Mo, W, Ru, Rh or Ir, nor of an exchange between centres, a silylation, an addition to an oxo or a transfer of O."], "members": [{"member": "AlH(C2H5)2 + H2 → AlH2(C2H5) + C2H6", "ωB97M-V": 103.0, "PW6B95-D3(BJ)": 96.9, "PBE0-D3(BJ)": 84.3, "r²SCAN-D4": 81.0}, {"member": "AlH2(C2H5) + H2 → AlH3 + C2H6", "ωB97M-V": 102.4, "PW6B95-D3(BJ)": 96.7, "PBE0-D3(BJ)": 83.1, "r²SCAN-D4": 79.5}, {"member": "GaH(C2H5)2 + H2 → GaH2(C2H5) + C2H6", "ωB97M-V": 126.7, "PW6B95-D3(BJ)": 123.5, "PBE0-D3(BJ)": 109.5, "r²SCAN-D4": 104.8}, {"member": "GaH2(C2H5) + H2 → GaH3 + C2H6", "ωB97M-V": 126.8, "PW6B95-D3(BJ)": 123.2, "PBE0-D3(BJ)": 108.9, "r²SCAN-D4": 103.7}, {"member": "ZnH(C2H5) + H2 → ZnH2 + C2H6", "ωB97M-V": 164.3, "PW6B95-D3(BJ)": 163.6, "PBE0-D3(BJ)": 149.3, "r²SCAN-D4": 144.8}], "agreement": {"margin": 4.0, "all methods": {"on_each_member's_sign": {"agree": 5, "disagree": 0}, "on_each_pair's_order": {"agree": 8, "disagree": 0, "too_close_to_tell": 2}}, "PW6B95-D3(BJ) against ωB97M-V": {"on_each_member's_sign": {"agree": 5, "disagree": 0}, "on_each_pair's_order": {"agree": 8, "disagree": 0, "too_close_to_tell": 2}, "mean_difference": -3.86, "mean_absolute_difference_as_percent_of_the_mean_size": 3.1, "mean_absolute_difference_in_changes_between_members_as_percent_of_their_mean_size": 9.0}, "PBE0-D3(BJ) against ωB97M-V": {"on_each_member's_sign": {"agree": 5, "disagree": 0}, "on_each_pair's_order": {"agree": 8, "disagree": 0, "too_close_to_tell": 2}, "mean_difference": -17.6, "mean_absolute_difference_as_percent_of_the_mean_size": 14.1, "mean_absolute_difference_in_changes_between_members_as_percent_of_their_mean_size": 6.8}, "r²SCAN-D4 against ωB97M-V": {"on_each_member's_sign": {"agree": 5, "disagree": 0}, "on_each_pair's_order": {"agree": 8, "disagree": 0, "too_close_to_tell": 2}, "mean_difference": -21.9, "mean_absolute_difference_as_percent_of_the_mean_size": 17.6, "mean_absolute_difference_in_changes_between_members_as_percent_of_their_mean_size": 5.6}}}]}